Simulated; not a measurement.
{"material": "F-43m CdS(110) on Ia-3 Lu₂O₃(110)", "family": "junctions of semiconductors and insulators", "design": {"substrate": "Lu2O3", "film": "CdS F-43m", "fit": 1}, "method": "One abrupt interface between two stoichiometric slabs in vacuum, at 0 K, with the film strained to the substrate. Indices are on the axes of each space group's standard setting. Each crystal was relaxed beforehand in r²SCAN+rVV10 in VASP. The learned potential PET-MAD ranked its faces and endings, and with D3 chose the arrangement, and but for magnetic metals and some other magnets set the film's thinning and inner displacements and each slab's far face, which DFT holds as they are. r²SCAN+rVV10 in our DFT code (PAW, 480 eV, dipole correction) relaxed up to 6 Å on each side of the interface, and the same atoms of each slab alone, for up to three pairs of endings. The values are those of the pair with the highest work of separation less the cost of its two cuts, which is the potential's less what the bare slabs gain in DFT. Band edges are those of the unstrained bulk crystals in HSE06, plus any spin–orbit shift from r²SCAN in VASP, lined up by the atoms' potentials in each slab's middle, and followed to the interface along any field there.", "check_against_measurements": {"summary": "The valence offsets were compared with published measurements on 103 pairs, whatever face was measured, and the conduction offsets on 40, many of them derived from measured gaps. They were 0.91 and 0.93 eV off (root mean square). Half of the valence offsets were within 0.38 eV, but 19 missed by over 1 eV, and the worst by 3.9 eV. Sorted afterwards, those with a face that is said to be made neutral by a partly filled plane, or with a warning of a field, did no better than predicting no change, and those with a gap of over 6 eV were about 1.2 eV off. The work and the dipole are unchecked. About a fifth of the library was added after this comparison: most of its magnets, ordered alloys and semimetals, every crystal of over 24 atoms, and those with Pr, Nd or a noble gas.", "properties": {"valence offset": {"bar": "missed, with a mean error in a change of 0.92 eV, against a bar of 0.35 and 1.76 for predicting no change", "least_change_taken_as_resolved": "0.95 eV"}, "conduction offset": {"bar": "missed, with a mean error in a change of 0.70 eV, against a bar of 0.35 and 1.42 for predicting no change", "least_change_taken_as_resolved": "0.95 eV"}}}, "warnings": ["The 4f electrons of Lu are held in the core, as for a trivalent atom, by pslibrary's PAW files with an added f projector that was set by agreement with VASP.", "Only those faces of Lu₂O₃ that have small cells were tried, so it may have one of lower energy.", "Nothing tests how far the two crystals would react in time, or whether this interface could be grown. Other faces, endings or oxygen contents can give very different values."], "caution": "Some of these results are doubtful; see the notes after them.", "substrate": {"formula": "Lu2O3", "space_group": "Ia-3", "face": "(110)", "cells_in_the_ending": 1, "outer_planes_before_relaxing": "Lu₃O₃, LuO₃ at 0.4 Å, LuO₃ at 1.8 Å, Lu₃O₂ at 2.2 Å", "on_the_relaxed_bare_face": "each element's outermost atom lies at a depth of 0.0 Å for O and 0.1 Å for Lu", "hse06_gap_eV": 5.72, "r2scan_rvv10_gap_without_spin_orbit_coupling_eV": 4.64, "spin_orbit_coupling_included": true, "bare_ionisation_energy_eV": 6.01, "bare_electron_affinity_eV": 0.29}, "film": {"formula": "CdS", "space_group": "F-43m", "face": "(110)", "cells_in_the_ending": 1, "outer_planes_before_relaxing": "CdS, CdS at 2.1 Å", "on_the_relaxed_bare_face": "each element's outermost atom lies at a depth of 0.0 Å for S and 0.6 Å for Cd", "note": "The lattice lengths are the unstrained crystal's, and the bare levels the strained film's.", "hse06_gap_eV": 2.11, "r2scan_rvv10_gap_without_spin_orbit_coupling_eV": 1.5, "spin_orbit_coupling_included": true, "bare_ionisation_energy_eV": 6.7, "bare_electron_affinity_eV": 4.59}, "fit": "6 cells of CdS(110) on 2 of Lu₂O₃(110), with [1-1-1] along [001], in 148.3 Å² and 332 atoms; the film is strained by +0.9% and +0.9% in the plane and −0.9% along its normal", "values": {"valence_offset_eV": 0.96, "conduction_offset_eV": -2.65, "work_of_separation_J_per_m2": 0.78, "shortest_distance_across_A": 2.22, "interface_dipole_eV": 1.65, "alignment": "straddling (type I), with the lower conduction edge in CdS and the higher valence edge in CdS"}, "standard_errors": {"work_of_separation_J_per_m2": 0.02, "valence_offset_eV": 0.1, "conduction_offset_eV": 0.1, "shortest_distance_across_A": 0.02}, "definitions": {"valence_offset_eV": "The film's valence edge less the substrate's.", "conduction_offset_eV": "The film's conduction edge less the substrate's.", "work_of_separation_J_per_m2": "The energy to part the interface into two relaxed slabs, with the film still strained.", "shortest_distance_across_A": "The shortest distance between an atom of the substrate and one of the film.", "interface_dipole_eV": "How far joining raises the film's levels against the substrate's, from where a common vacuum level puts them.", "standard_errors": "Rough allowances for tied endings, a field in a slab, charge in r²SCAN's bands or a semimetal's gap on the k-mesh. They aren't statistical, and leave out the method's own error."}, "search": ["the learned potential PET-MAD, with D3's dispersion, relaxed 64 placings of 2 pairs of endings, and has a work of separation of 0.83 J/m² for this one", "Lu₂O₃ ends, before relaxing and in one cell of its face, in Lu₃O₃, LuO₃ at 0.4 Å, LuO₃ at 1.8 Å, Lu₃O₂ at 2.2 Å", "CdS ends, before relaxing and in one cell of its face, in CdS, CdS at 2.1 Å"], "other_endings": ["in the same DFT with Lu₂O₃ ending in LuO₃, Lu₃O₂ at 0.4 Å, O at 0.6 Å, Lu₃O₃ at 2.0 Å, which ranks 0.04 J/m² behind: valence offset +1.16 eV, conduction offset −2.45 eV, dipole +1.64 eV and work of separation 0.74 J/m², with a bare ionisation energy of 6.21 eV for Lu₂O₃ and Cd–O nearest across (its joined cell's furthest atom, of Cd, moved 1.65 Å; less sure, for a rearranged joined cell)", "another pair of endings ties with the first, in this ranking or in the potential's alone, so its values could have come first"], "bonding": "shortest distance across 2.22 Å (Cd–O, the film's atom first); contacts within 1.17 times their covalent radii and 0.7 Å of both atoms' shortest: Cd–O 3.4 per nm² at 2.22–2.35 Å, S–Lu 5.4 per nm² at 2.73–3.24 Å, Cd–Lu 0.7 per nm² at 3.35 Å", "structure": {"cell_A": [[5.912, 8.36, 0.0], [-11.824, 8.36, 0.0], [0.0, 0.0, 53.76]], "symbols": "O Lu O O Lu Lu O O Lu O Lu O O O Lu Lu O O O Lu O Lu O O Lu Lu O O Lu O Lu O O O Lu Lu O O O Lu O Lu O O Lu Lu O O Lu O Lu O O O Lu Lu O O O Lu O Lu O O Lu Lu O O Lu O Lu O O O Lu Lu O O O Lu O Lu O O Lu Lu O O Lu O Lu O O O Lu Lu O O O Lu O Lu O O Lu Lu O O Lu O Lu O O O Lu Lu O O O Lu O Lu O O Lu Lu O O Lu O Lu O O O Lu Lu O O O Lu O Lu O O Lu Lu O O Lu O Lu O O O Lu Lu O O O Lu O Lu O O Lu Lu O O Lu O Lu O O O Lu Lu O O O Lu O Lu O O Lu Lu O O Lu O Lu O O O Lu Lu O O O Lu Cd S Cd S Cd S Cd S Cd S Cd S Cd S Cd S Cd S Cd S Cd S Cd S Cd S Cd S Cd S Cd S Cd S Cd S Cd S Cd S Cd S Cd S Cd S Cd S Cd S Cd S Cd S Cd S Cd S Cd S Cd S Cd S Cd S Cd S Cd S Cd S Cd S Cd S Cd S Cd S Cd S Cd S Cd S Cd S Cd S Cd S Cd S Cd S Cd S Cd S Cd S Cd S Cd S Cd S Cd S Cd S Cd S Cd S Cd S Cd S Cd S Cd S Cd S Cd S Cd S Cd S", "substrate_atoms": 200, "positions_from_the_learned_potential_A": [[0.83, 4.13, 7.08], [-7.64, 8.57, 7.31], [-8.11, 10.65, 7.17], [-5.39, 14.08, 7.31], [1.49, 2.15, 7.49], [4.46, 6.32, 7.53], [2.37, 6.75, 7.33], [-3.62, 10.23, 7.68], [-1.2, 4.03, 7.67], [-9.64, 8.37, 7.71], [1.67, 5.17, 8.76], [5.08, 7.59, 9.04], [-6.75, 9.13, 9.1], [-7.91, 13.41, 9.07], [-7.57, 11.25, 9.17], [-1.66, 7.02, 9.09], [-5.45, 11.64, 9.33], [2.0, 3.0, 9.37], [-0.44, 5.22, 9.32], [-4.6, 9.59, 9.43], [-0.72, 8.26, 10.69], [4.23, 6.41, 10.81], [1.97, 6.21, 10.76], [-0.43, 2.23, 10.96], [-4.42, 12.55, 11.03], [-7.4, 8.36, 11.05], [-5.46, 14.49, 11.11], [-7.89, 10.52, 11.27], [-10.14, 10.32, 11.26], [-5.19, 8.43, 11.37], [-1.28, 7.18, 12.62], [-5.46, 11.49, 12.69], [-7.9, 13.77, 12.7], [-0.45, 5.08, 12.78], [1.67, 5.5, 12.86], [-4.24, 9.68, 12.86], [1.98, 3.36, 12.94], [0.83, 7.59, 13.01], [-10.99, 9.13, 13.02], [-7.59, 11.63, 13.1], [3.79, 8.36, 14.35], [-4.63, 12.68, 14.43], [-2.25, 6.5, 14.43], [-8.16, 10.13, 14.58], [4.43, 6.27, 14.67], [1.48, 2.09, 14.67], [-0.7, 2.41, 14.75], [2.25, 6.04, 14.9], [1.67, 8.22, 14.91], [-6.74, 12.55, 14.99], [-4.24, 9.27, 16.24], [2.12, 3.41, 16.31], [-0.83, 4.95, 16.32], [-10.85, 9.18, 16.4], [-1.67, 7.04, 16.48], [-7.59, 11.22, 16.48], [0.45, 7.46, 16.56], [4.94, 7.13, 16.63], [-6.36, 9.41, 16.64], [1.28, 5.36, 16.72], [-6.62, 12.45, 17.97], [1.28, 2.23, 18.05], [-3.93, 10.41, 18.05], [2.51, 6.41, 18.2], [-7.39, 8.36, 18.29], [-1.48, 4.18, 18.29], [-8.42, 10.31, 18.37], [-1.98, 6.31, 18.52], [-7.19, 14.49, 18.53], [0.7, 4.27, 18.61], [-7.19, 11.39, 19.89], [0.44, 7.31, 19.94], [-10.82, 9.55, 19.95], [-6.34, 9.26, 20.01], [-4.24, 9.71, 20.17], [1.68, 5.5, 20.15], [4.96, 7.54, 20.16], [-5.06, 11.81, 20.35], [-8.05, 13.34, 20.24], [-1.68, 7.5, 20.32], [0.85, 4.22, 21.8], [-7.53, 8.47, 21.69], [-8.2, 10.65, 21.65], [-5.2, 14.32, 21.94], [-10.34, 10.42, 21.96], [4.41, 6.37, 22.0], [2.24, 6.59, 22.04], [-3.7, 10.24, 22.3], [-1.33, 4.02, 22.07], [-9.66, 8.34, 22.34], [1.79, 5.07, 23.6], [5.16, 7.75, 23.55], [-6.62, 9.2, 23.45], [-7.91, 13.14, 23.24], [-7.63, 11.14, 23.67], [-1.71, 7.16, 23.63], [-5.45, 11.55, 24.14], [-9.84, 11.07, 23.97], [0.06, 6.18, 24.37], [-4.66, 9.45, 24.01], [-2.13, 12.49, 7.08], [1.23, 8.57, 7.31], [0.76, 10.65, 7.17], [-2.43, 5.72, 7.31], [-1.47, 10.51, 7.49], [-4.41, 6.32, 7.53], [-6.49, 6.75, 7.33], [-0.66, 1.87, 7.68], [-4.16, 12.39, 7.67], [-0.77, 8.37, 7.71], [-7.2, 5.17, 8.76], [-3.79, 7.59, 9.04], [2.12, 9.13, 9.1], [-4.96, 5.05, 9.07], [1.3, 11.25, 9.17], [-4.62, 15.38, 9.09], [-2.5, 3.28, 9.33], [-0.96, 11.36, 9.37], [-3.39, 13.58, 9.32], [-1.64, 1.23, 9.43], [-9.59, 8.26, 10.69], [-4.64, 6.41, 10.81], [-6.9, 6.21, 10.76], [-3.39, 10.59, 10.96], [-1.47, 4.19, 11.03], [1.47, 8.36, 11.05], [-2.51, 6.13, 11.11], [0.98, 10.52, 11.27], [-1.27, 10.32, 11.26], [3.67, 8.43, 11.37], [-4.24, 15.54, 12.62], [-2.51, 3.13, 12.69], [-4.94, 5.41, 12.7], [-3.4, 13.44, 12.78], [-7.19, 5.5, 12.86], [-1.28, 1.32, 12.86], [-0.97, 11.72, 12.94], [-8.04, 7.59, 13.01], [-2.12, 9.13, 13.02], [-4.63, 3.27, 13.1], [-5.08, 8.36, 14.35], [-1.67, 4.32, 14.43], [-5.21, 14.86, 14.43], [0.7, 10.13, 14.58], [-4.43, 6.27, 14.67], [-1.48, 10.45, 14.67], [-3.66, 10.77, 14.75], [-6.62, 6.04, 14.9], [-7.19, 8.22, 14.91], [-3.79, 4.18, 14.99], [-1.28, 0.91, 16.24], [-0.83, 11.77, 16.31], [-3.79, 13.31, 16.32], [-1.98, 9.18, 16.4], [-4.63, 15.4, 16.48], [1.28, 11.22, 16.48], [-8.42, 7.46, 16.56], [-3.93, 7.13, 16.63], [2.51, 9.41, 16.64], [-7.59, 5.36, 16.72], [-3.66, 4.09, 17.97], [-1.67, 10.59, 18.05], [-0.97, 2.05, 18.05], [-6.36, 6.41, 18.2], [1.48, 8.36, 18.29], [-4.43, 12.54, 18.29], [0.45, 10.31, 18.37], [-4.94, 14.68, 18.52], [-4.24, 6.13, 18.53], [-2.25, 12.63, 18.61], [1.66, 11.34, 19.87], [-8.42, 7.3, 19.94], [-1.99, 9.62, 19.97], [2.51, 9.25, 20.03], [-1.28, 1.29, 20.07], [-7.2, 5.49, 20.12], [-3.92, 7.53, 20.19], [-2.13, 3.43, 20.23], [-5.09, 4.92, 20.25], [-4.62, 15.78, 20.36], [-2.18, 12.59, 21.65], [1.29, 8.5, 21.73], [0.69, 10.71, 21.69], [-2.14, 5.99, 21.88], [-1.49, 10.53, 22.01], [-4.43, 6.2, 21.97], [-6.57, 6.55, 21.98], [-0.7, 1.88, 22.07], [-4.27, 12.4, 22.4], [-0.85, 8.44, 22.29], [-7.14, 5.09, 23.51], [-3.82, 7.6, 23.42], [2.27, 9.18, 23.45], [-4.91, 4.99, 23.76], [1.27, 11.18, 23.75], [-4.67, 15.39, 23.71], [-2.55, 3.33, 23.56], [-0.94, 11.38, 23.87], [-3.3, 13.7, 23.95], [-1.69, 1.3, 23.82], [-0.48, 8.12, 46.04], [1.11, 9.88, 46.68], [0.64, 11.21, 44.61], [-1.81, 11.88, 44.45], [-0.36, 7.73, 42.4], [1.13, 9.8, 42.48], [0.63, 11.17, 40.4], [-1.83, 11.85, 40.4], [-0.36, 7.69, 38.35], [1.13, 9.76, 38.35], [0.63, 11.17, 36.3], [-1.83, 11.85, 36.29], [-0.36, 7.69, 34.24], [1.13, 9.76, 34.24], [0.63, 11.17, 32.19], [-1.83, 11.85, 32.19], [-0.39, 7.7, 30.17], [1.01, 9.84, 30.08], [0.42, 11.34, 28.06], [-2.02, 11.93, 27.98], [0.03, 7.46, 26.18], [1.05, 9.76, 26.19], [-6.39, 12.3, 46.04], [-4.8, 14.06, 46.68], [-5.27, 15.39, 44.61], [4.1, 7.7, 44.45], [-6.27, 11.91, 42.4], [-4.79, 13.98, 42.48], [-5.29, 15.35, 40.4], [4.08, 7.67, 40.4], [-6.27, 11.87, 38.35], [-4.78, 13.94, 38.35], [-5.29, 15.35, 36.3], [4.08, 7.67, 36.29], [-6.27, 11.87, 34.24], [-4.78, 13.94, 34.24], [-5.29, 15.35, 32.19], [4.08, 7.67, 32.19], [-6.16, 11.75, 30.04], [-4.77, 13.9, 30.18], [-5.3, 15.7, 28.5], [4.01, 7.56, 28.57], [-6.05, 12.34, 26.16], [-5.08, 14.6, 26.28], [3.46, 9.51, 46.04], [-0.86, 2.92, 46.68], [-1.33, 4.24, 44.61], [-3.78, 4.91, 44.45], [3.58, 9.13, 42.4], [-0.85, 2.83, 42.48], [-1.34, 4.2, 40.4], [-3.8, 4.88, 40.4], [3.58, 9.08, 38.35], [-0.84, 2.79, 38.35], [-1.34, 4.2, 36.3], [-3.8, 4.88, 36.29], [3.58, 9.08, 34.24], [-0.84, 2.79, 34.24], [-1.34, 4.2, 32.19], [-3.8, 4.88, 32.19], [3.45, 9.27, 30.4], [-0.87, 2.84, 30.1], [-1.46, 4.18, 27.97], [-3.87, 4.93, 27.85], [3.29, 9.25, 27.02], [-0.88, 2.45, 26.17], [-2.45, 13.69, 46.04], [-6.77, 7.1, 46.68], [-7.24, 8.43, 44.61], [-9.69, 9.09, 44.45], [-2.33, 13.31, 42.4], [-6.76, 7.01, 42.48], [-7.26, 8.39, 40.4], [-9.71, 9.06, 40.4], [-2.33, 13.26, 38.35], [-6.76, 6.97, 38.35], [-7.26, 8.39, 36.3], [-9.71, 9.06, 36.29], [-2.33, 13.26, 34.24], [-6.76, 6.97, 34.24], [-7.26, 8.39, 32.19], [-9.71, 9.06, 32.19], [-2.3, 13.29, 30.15], [-6.73, 7.0, 30.07], [-7.17, 8.34, 27.92], [-9.58, 9.21, 28.09], [-2.8, 13.64, 26.3], [-6.86, 6.95, 25.82], [1.49, 2.54, 46.04], [-8.74, 12.67, 46.68], [2.61, 5.64, 44.61], [0.16, 6.3, 44.45], [-10.21, 10.52, 42.4], [-8.73, 12.59, 42.48], [2.6, 5.6, 40.4], [0.14, 6.27, 40.4], [-10.21, 10.48, 38.35], [-8.73, 12.54, 38.35], [2.6, 5.6, 36.3], [0.14, 6.27, 36.29], [-10.21, 10.48, 34.24], [-8.73, 12.54, 34.24], [2.6, 5.6, 32.19], [0.14, 6.27, 32.19], [-10.23, 10.51, 30.18], [-8.61, 12.43, 30.29], [2.62, 5.45, 28.32], [0.17, 6.11, 28.24], [1.65, 2.38, 26.17], [-8.62, 12.75, 26.17], [-4.42, 6.72, 46.04], [-2.83, 8.49, 46.68], [-3.3, 9.82, 44.61], [-5.75, 10.48, 44.45], [-4.3, 6.34, 42.4], [-2.82, 8.41, 42.48], [-3.31, 9.78, 40.4], [-5.77, 10.45, 40.4], [-4.3, 6.29, 38.35], [-2.81, 8.36, 38.35], [-3.31, 9.78, 36.3], [-5.77, 10.45, 36.29], [-4.3, 6.29, 34.24], [-2.81, 8.36, 34.24], [-3.31, 9.78, 32.19], [-5.77, 10.45, 32.19], [-4.29, 6.23, 30.05], [-2.84, 8.35, 30.12], [-3.23, 9.69, 28.01], [-5.69, 10.46, 27.86], [-4.43, 6.2, 25.62], [-2.66, 8.21, 26.02]], "relaxed_positions_A": [[0.83, 4.13, 7.08], [-7.64, 8.57, 7.31], [-8.11, 10.65, 7.17], [-5.39, 14.08, 7.31], [1.49, 2.15, 7.49], [4.46, 6.32, 7.53], [2.37, 6.75, 7.33], [-3.62, 10.23, 7.68], [-1.2, 4.03, 7.67], [-9.64, 8.37, 7.71], [1.67, 5.17, 8.76], [5.08, 7.59, 9.04], [-6.75, 9.13, 9.1], [-7.91, 13.41, 9.07], [-7.57, 11.25, 9.17], [-1.66, 7.02, 9.09], [-5.45, 11.64, 9.33], [2.0, 3.0, 9.37], [-0.44, 5.22, 9.32], [-4.6, 9.59, 9.43], [-0.72, 8.26, 10.69], [4.23, 6.41, 10.81], [1.97, 6.21, 10.76], [-0.43, 2.23, 10.96], [-4.42, 12.55, 11.03], [-7.4, 8.36, 11.05], [-5.46, 14.49, 11.11], [-7.89, 10.52, 11.27], [-10.14, 10.32, 11.26], [-5.19, 8.43, 11.37], [-1.28, 7.18, 12.62], [-5.46, 11.49, 12.69], [-7.9, 13.77, 12.7], [-0.45, 5.08, 12.78], [1.67, 5.5, 12.86], [-4.24, 9.68, 12.86], [1.98, 3.36, 12.94], [0.83, 7.59, 13.01], [-10.99, 9.13, 13.02], [-7.59, 11.63, 13.1], [3.79, 8.36, 14.35], [-4.63, 12.68, 14.43], [-2.25, 6.5, 14.43], [-8.16, 10.13, 14.58], [4.43, 6.27, 14.67], [1.48, 2.09, 14.67], [-0.7, 2.41, 14.75], [2.25, 6.04, 14.9], [1.67, 8.22, 14.91], [-6.74, 12.55, 14.99], [-4.24, 9.27, 16.24], [2.12, 3.41, 16.31], [-0.83, 4.95, 16.32], [-10.85, 9.18, 16.4], [-1.67, 7.04, 16.48], [-7.59, 11.22, 16.48], [0.45, 7.46, 16.56], [4.94, 7.13, 16.63], [-6.36, 9.41, 16.64], [1.28, 5.36, 16.72], [-6.62, 12.45, 17.97], [1.28, 2.23, 18.05], [-3.93, 10.41, 18.05], [2.51, 6.41, 18.2], [-7.39, 8.36, 18.29], [-1.48, 4.18, 18.29], [-8.42, 10.31, 18.37], [-1.98, 6.31, 18.52], [-7.19, 14.49, 18.53], [0.7, 4.27, 18.61], [-7.18, 11.38, 19.84], [0.44, 7.31, 19.93], [-10.84, 9.56, 19.93], [-6.34, 9.27, 19.99], [-4.24, 9.71, 20.13], [1.69, 5.51, 20.12], [4.97, 7.54, 20.14], [-5.06, 11.8, 20.32], [-8.04, 13.34, 20.22], [-1.68, 7.5, 20.3], [0.85, 4.23, 21.77], [-7.54, 8.47, 21.64], [-8.21, 10.64, 21.58], [-5.19, 14.32, 21.88], [-10.35, 10.43, 21.91], [4.41, 6.35, 21.95], [2.25, 6.6, 21.99], [-3.68, 10.25, 22.23], [-1.32, 4.02, 22.03], [-9.67, 8.35, 22.28], [1.8, 5.1, 23.52], [5.16, 7.75, 23.46], [-6.59, 9.24, 23.35], [-7.93, 13.15, 23.2], [-7.61, 11.15, 23.55], [-1.71, 7.16, 23.57], [-5.44, 11.57, 24.04], [-9.79, 11.09, 23.89], [0.05, 6.2, 24.3], [-4.66, 9.48, 23.92], [-2.13, 12.49, 7.08], [1.23, 8.57, 7.31], [0.76, 10.65, 7.17], [-2.43, 5.72, 7.31], [-1.47, 10.51, 7.49], [-4.41, 6.32, 7.53], [-6.49, 6.75, 7.33], [-0.66, 1.87, 7.68], [-4.16, 12.39, 7.67], [-0.77, 8.37, 7.71], [-7.2, 5.17, 8.76], [-3.79, 7.59, 9.04], [2.12, 9.13, 9.1], [-4.96, 5.05, 9.07], [1.3, 11.25, 9.17], [-4.62, 15.38, 9.09], [-2.5, 3.28, 9.33], [-0.96, 11.36, 9.37], [-3.39, 13.58, 9.32], [-1.64, 1.23, 9.43], [-9.59, 8.26, 10.69], [-4.64, 6.41, 10.81], [-6.9, 6.21, 10.76], [-3.39, 10.59, 10.96], [-1.47, 4.19, 11.03], [1.47, 8.36, 11.05], [-2.51, 6.13, 11.11], [0.98, 10.52, 11.27], [-1.27, 10.32, 11.26], [3.67, 8.43, 11.37], [-4.24, 15.54, 12.62], [-2.51, 3.13, 12.69], [-4.94, 5.41, 12.7], [-3.4, 13.44, 12.78], [-7.19, 5.5, 12.86], [-1.28, 1.32, 12.86], [-0.97, 11.72, 12.94], [-8.04, 7.59, 13.01], [-2.12, 9.13, 13.02], [-4.63, 3.27, 13.1], [-5.08, 8.36, 14.35], [-1.67, 4.32, 14.43], [-5.21, 14.86, 14.43], [0.7, 10.13, 14.58], [-4.43, 6.27, 14.67], [-1.48, 10.45, 14.67], [-3.66, 10.77, 14.75], [-6.62, 6.04, 14.9], [-7.19, 8.22, 14.91], [-3.79, 4.18, 14.99], [-1.28, 0.91, 16.24], [-0.83, 11.77, 16.31], [-3.79, 13.31, 16.32], [-1.98, 9.18, 16.4], [-4.63, 15.4, 16.48], [1.28, 11.22, 16.48], [-8.42, 7.46, 16.56], [-3.93, 7.13, 16.63], [2.51, 9.41, 16.64], [-7.59, 5.36, 16.72], [-3.66, 4.09, 17.97], [-1.67, 10.59, 18.05], [-0.97, 2.05, 18.05], [-6.36, 6.41, 18.2], [1.48, 8.36, 18.29], [-4.43, 12.54, 18.29], [0.45, 10.31, 18.37], [-4.94, 14.68, 18.52], [-4.24, 6.13, 18.53], [-2.25, 12.63, 18.61], [1.66, 11.34, 19.84], [-8.42, 7.31, 19.92], [-2.01, 9.62, 19.95], [2.51, 9.25, 20.0], [-1.28, 1.29, 20.05], [-7.19, 5.5, 20.08], [-3.91, 7.54, 20.18], [-2.13, 3.42, 20.21], [-5.08, 4.93, 20.23], [-4.62, 15.8, 20.33], [-2.16, 12.58, 21.61], [1.29, 8.5, 21.68], [0.68, 10.68, 21.63], [-2.16, 6.0, 21.86], [-1.48, 10.52, 21.95], [-4.44, 6.22, 21.92], [-6.57, 6.57, 21.93], [-0.69, 1.9, 22.04], [-4.24, 12.41, 22.32], [-0.86, 8.44, 22.23], [-7.13, 5.07, 23.42], [-3.84, 7.6, 23.41], [2.25, 9.19, 23.4], [-4.92, 4.99, 23.66], [1.27, 11.18, 23.66], [-4.68, 15.4, 23.62], [-2.55, 3.31, 23.5], [-0.92, 11.38, 23.79], [-3.29, 13.72, 23.88], [-1.72, 1.28, 23.75], [-0.48, 8.19, 45.98], [1.12, 9.96, 46.62], [0.64, 11.29, 44.56], [-1.81, 11.95, 44.39], [-0.36, 7.81, 42.34], [1.13, 9.88, 42.43], [0.63, 11.25, 40.35], [-1.83, 11.93, 40.35], [-0.36, 7.77, 38.3], [1.13, 9.84, 38.3], [0.63, 11.25, 36.24], [-1.83, 11.93, 36.24], [-0.36, 7.77, 34.19], [1.13, 9.84, 34.19], [0.63, 11.25, 32.14], [-1.83, 11.93, 32.14], [-0.39, 7.78, 30.09], [1.01, 9.92, 30.03], [0.45, 11.43, 27.98], [-2.01, 12.01, 27.92], [0.02, 7.52, 26.09], [1.06, 9.83, 26.13], [-6.39, 12.37, 45.98], [-4.8, 14.14, 46.62], [-5.27, 15.47, 44.56], [4.1, 7.77, 44.39], [-6.27, 11.99, 42.34], [-4.78, 14.06, 42.43], [-5.28, 15.43, 40.35], [4.09, 7.75, 40.35], [-6.27, 11.95, 38.3], [-4.78, 14.02, 38.3], [-5.28, 15.43, 36.24], [4.09, 7.75, 36.24], [-6.27, 11.95, 34.19], [-4.78, 14.02, 34.19], [-5.28, 15.43, 32.14], [4.09, 7.75, 32.14], [-6.15, 11.82, 29.96], [-4.76, 13.97, 30.14], [-5.28, 15.75, 28.42], [4.03, 7.64, 28.52], [-6.1, 12.42, 26.02], [-5.08, 14.65, 26.22], [3.47, 9.59, 45.98], [-0.85, 2.99, 46.62], [-1.33, 4.32, 44.56], [-3.78, 4.99, 44.39], [3.58, 9.21, 42.34], [-0.84, 2.91, 42.43], [-1.34, 4.28, 40.35], [-3.8, 4.96, 40.35], [3.59, 9.16, 38.3], [-0.84, 2.87, 38.3], [-1.34, 4.28, 36.24], [-3.8, 4.96, 36.24], [3.59, 9.16, 34.19], [-0.84, 2.87, 34.19], [-1.34, 4.28, 32.14], [-3.8, 4.96, 32.14], [3.45, 9.34, 30.32], [-0.86, 2.92, 30.04], [-1.45, 4.24, 27.87], [-3.86, 5.02, 27.77], [3.3, 9.32, 26.96], [-0.84, 2.49, 26.09], [-2.45, 13.77, 45.98], [-6.77, 7.17, 46.62], [-7.24, 8.5, 44.56], [-9.69, 9.17, 44.39], [-2.33, 13.39, 42.34], [-6.75, 7.09, 42.43], [-7.25, 8.46, 40.35], [-9.71, 9.14, 40.35], [-2.33, 13.34, 38.3], [-6.75, 7.05, 38.3], [-7.25, 8.46, 36.24], [-9.71, 9.14, 36.24], [-2.33, 13.34, 34.19], [-6.75, 7.05, 34.19], [-7.25, 8.46, 32.14], [-9.71, 9.14, 32.14], [-2.29, 13.36, 30.08], [-6.71, 7.07, 30.03], [-7.13, 8.38, 27.86], [-9.55, 9.26, 28.03], [-2.8, 13.66, 26.18], [-6.87, 7.01, 25.74], [1.5, 2.62, 45.98], [-8.74, 12.75, 46.62], [2.61, 5.72, 44.56], [0.16, 6.38, 44.39], [-10.21, 10.6, 42.34], [-8.72, 12.67, 42.43], [2.6, 5.68, 40.35], [0.15, 6.35, 40.35], [-10.21, 10.55, 38.3], [-8.72, 12.62, 38.3], [2.6, 5.68, 36.24], [0.15, 6.35, 36.24], [-10.21, 10.55, 34.19], [-8.72, 12.62, 34.19], [2.6, 5.68, 32.14], [0.15, 6.35, 32.14], [-10.23, 10.57, 30.1], [-8.6, 12.49, 30.25], [2.62, 5.52, 28.27], [0.17, 6.19, 28.18], [1.68, 2.43, 26.07], [-8.66, 12.85, 26.1], [-4.42, 6.8, 45.98], [-2.83, 8.57, 46.62], [-3.3, 9.9, 44.56], [-5.75, 10.56, 44.39], [-4.3, 6.42, 42.34], [-2.81, 8.49, 42.43], [-3.31, 9.86, 40.35], [-5.77, 10.53, 40.35], [-4.3, 6.37, 38.3], [-2.81, 8.44, 38.3], [-3.31, 9.86, 36.24], [-5.77, 10.53, 36.24], [-4.3, 6.37, 34.19], [-2.81, 8.44, 34.19], [-3.31, 9.86, 32.14], [-5.77, 10.53, 32.14], [-4.27, 6.3, 29.97], [-2.84, 8.43, 30.07], [-3.22, 9.75, 27.94], [-5.68, 10.53, 27.78], [-4.43, 6.29, 25.45], [-2.62, 8.29, 25.96]], "largest_force_eV_per_A": 0.017}, "notes_on_the_results": {"known_limit": "Where our DFT code holds a lanthanide's 4f shell in the core, it uses pslibrary's PAW files with an added f projector. That projector was set by agreement with VASP, so a repeat in VASP isn't wholly independent. Our DFT code often warns that a k-mesh, which is shifted off Γ, lacks the crystal's symmetry. For 107 bulk crystals with that warning, the HSE06 gaps were within 0.1 eV of VASP's. Its effect on the slabs is untested. "}, "run_times": ["structure search with the learned potential PET-MAD and D3 (332 atoms): 1,153 s on 16 vCPUs (AMD EPYC).", "r²SCAN+rVV10 potentials and edges of a bulk crystal in our DFT code (40 atoms): 13 s on 16 vCPUs (AMD EPYC).", "HSE06 band edges of a bulk crystal in our DFT code (40 atoms): 102 s on 60 vCPUs (AMD EPYC).", "r²SCAN+rVV10 potentials and edges of a bulk crystal in our DFT code (2 atoms): 13 s on 16 vCPUs (Intel Xeon).", "HSE06 band edges of a bulk crystal in our DFT code (2 atoms): 7 s on 16 vCPUs (Intel Xeon).", "r²SCAN+rVV10 relaxation of a slab in our DFT code, 6 runs (332 atoms): 6,356 to 17,000 s each on 60 vCPUs (Intel Xeon).", "r²SCAN+rVV10 single point of a slab in our DFT code, 2 runs (332 atoms): 4,779 to 4,912 s each on 60 vCPUs (Intel Xeon).", "r²SCAN+rVV10 relaxation of a slab in our DFT code, 2 runs (200 atoms): 2,070 to 2,636 s each on 16 vCPUs (AMD EPYC, Intel Xeon).", "r²SCAN+rVV10 single point of a slab in our DFT code, 2 runs (200 atoms): 429 to 460 s each on 16 vCPUs (AMD EPYC).", "r²SCAN+rVV10 relaxation of a slab in our DFT code (132 atoms): 117 s on 16 vCPUs (AMD EPYC).", "r²SCAN+rVV10 single point of a slab in our DFT code (132 atoms): 90 s on 16 vCPUs (AMD EPYC)."]}